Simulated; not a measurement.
{"property": "wetting of a surface by a metal: the energies of its first pseudomorphic layers", "metal": "Pd", "substrate": "bare WC(0001), ending in W", "series": ["Whole layers on bare WC(0001), ending in W, by the metal", "Whole layers of Pd, by the substrate"], "slab": "The slab was cut from the bulk crystal, with 7 atomic layers, and W outermost on both sides. The lowest 3 are held at the bulk's places. Its cell has 7 atoms.", "method": "Plane-wave PAW DFT, with a dipole correction, a 16×16 k-mesh and 0.15 eV of Gaussian smearing, from which the energies are extrapolated to none. r²SCAN+rVV10 (cutoff 450 eV) chose the structures. PBEsol (420 eV), rev-vdW-DF2 (420 eV) and RPBE (420 eV) relaxed those again wherever they give a value, with no wider search. All are on r²SCAN+rVV10's lattice. In the DFT code each final energy had a search for lower electronic states with collinear spins, which doesn't try every magnetic order. There is no spin–orbit, zero-point or thermal term, and no vibrations were calculated. The free atom is in each method's lowest state, which needn't be the real atom's.", "search": "Each layer has one atom in the face's smallest cell. It was relaxed from several symmetric places on each of the lowest stacks so far. Each method then relaxed the best again from a shifted start with no symmetry, while the other places may be saddles. The face's smallest cell allows nothing with a longer period, such as a slightly denser or looser layer, a dislocation, a ripple, or an alloy or antiferromagnetic order within a layer, any of which could lie lower. The clean face is unreconstructed too, which favours wetting where the real one reconstructs.", "definitions": "A layer's energy is the best stack's with it less the best without it, for each atom, over the unstrained bulk metal. If the first is negative, a whole layer is lower than large islands on this bare surface, so the metal wets it in equilibrium. If it's positive, this pseudomorphic layer alone doesn't wet.", "known_errors": "This method missed our own mark against measurements. In r²SCAN+rVV10 the first layer's sign gave the observed growth in 29 of 35 pairs, and wrongly said 'wets' in 1 and 'does not wet' in 5, while guessing that metals alone are wetted gets 29. Most of the latter misses are cobalt's. Real growth needn't be in equilibrium, and no nitride or carbide was among those pairs. On twelve of their own faces, metals' layers, which should be zero, were within 0.04 eV of it (about 1% of their cohesive energies). The smallest cell can hold a layer that isn't stable. ", "doubts": ["Bulk Pd is magnetic in r²SCAN+rVV10 and RPBE, which the real metal isn't."], "layers'_energies_over_the_bulk_metal_eV": {"layer 1": {"r²SCAN+rVV10": -0.86, "PBEsol": -0.92, "rev-vdW-DF2": -0.92, "RPBE": -0.9}, "layer 2": {"r²SCAN+rVV10": -0.08, "PBEsol": -0.05, "rev-vdW-DF2": -0.11, "RPBE": -0.16}, "layer 3": {"r²SCAN+rVV10": 0.22, "PBEsol": 0.22, "rev-vdW-DF2": 0.19, "RPBE": 0.14}}, "agreement_on_the_sign": {"layer 1": "all 4 methods agree", "layer 2": "all 4 methods agree", "layer 3": "all 4 methods agree"}, "first_layer's_change_of_the_surface_energy_J_per_m2": {"r²SCAN+rVV10": -1.89, "PBEsol": -2.01, "rev-vdW-DF2": -2.01, "RPBE": -1.98}, "first_layer's_binding_against_free_atoms_eV": {"r²SCAN+rVV10": 5.3, "PBEsol": 5.36, "rev-vdW-DF2": 4.94, "RPBE": 4.0}, "free_atom's_unpaired_electrons": {"r²SCAN+rVV10": 0.0, "PBEsol": 0.0, "rev-vdW-DF2": 0.0, "RPBE": 0.0}, "bulk_metal_cohesive_energy_eV": {"r²SCAN+rVV10": 4.44, "PBEsol": 4.44, "rev-vdW-DF2": 4.02, "RPBE": 3.09}, "in_r²SCAN+rVV10": {"surface_cell_ang": [[2.518, 1.454], [-2.518, 1.454]], "bulk_metal": "fcc, with a = 3.890 Å", "principal_strains_of_the_layers_percent": {"against its own fcc (111)": [5.7, 5.7]}, "clean_slab": {"work_function_eV": 5.12}, "with 1 layer": {"neighbours_beneath_from_the_first_layer_up": ["3 W at 2.67 Å, and straight above C at a depth of 3.46 Å"], "top_layer's_other_places_over_this_one_eV": {"3 W at 2.73 Å": 0.22}, "bader_charges_from_the_first_layer_up_e": [-0.41], "Hirshfeld_moments_from_the_first_layer_up_muB": [0.12], "top_layer's_d_band_centre_within_-10_to_8_eV_of_the_Fermi_level_eV": -2.68, "work_function_eV": 4.15, "atoms_ang": ["W 0.000 0.000 2.000", "C -0.839 1.454 3.416", "W 0.000 0.000 4.833", "C -0.839 1.454 6.250", "W 0.000 0.000 7.667", "C -0.839 1.454 9.092", "W 0.000 0.000 10.474", "Pd 1.679 0.000 12.553"]}, "with 2 layers": {"neighbours_beneath_from_the_first_layer_up": ["3 W at 2.68 Å, and straight above C at a depth of 3.47 Å", "3 Pd at 2.78 Å, and straight above W at a depth of 4.30 Å"], "bader_charges_from_the_first_layer_up_e": [-0.3, -0.1], "Hirshfeld_moments_from_the_first_layer_up_muB": [0.0, 0.0], "top_layer's_d_band_centre_within_-10_to_8_eV_of_the_Fermi_level_eV": -1.52, "work_function_eV": 5.3, "atoms_ang": ["W 0.000 0.000 2.000", "C -0.839 1.454 3.416", "W 0.000 0.000 4.833", "C -0.839 1.453 6.248", "W 0.000 -0.001 7.670", "C -0.839 1.453 9.089", "W 0.000 -0.001 10.479", "Pd 1.678 -0.001 12.563", "Pd 5.035 -0.001 14.783"]}, "with 3 layers": {"neighbours_beneath_from_the_first_layer_up": ["3 W at 2.68 Å, and straight above C at a depth of 3.48 Å", "3 Pd at 2.78 Å, and straight above W at a depth of 4.31 Å", "3 Pd at 2.73 Å"], "bader_charges_from_the_first_layer_up_e": [-0.33, -0.03, -0.04], "Hirshfeld_moments_from_the_first_layer_up_muB": [0.02, 0.16, 0.28], "top_layer's_d_band_centre_within_-10_to_8_eV_of_the_Fermi_level_eV": -1.54, "work_function_eV": 5.17, "atoms_ang": ["W 0.000 0.000 2.000", "C -0.839 1.454 3.416", "W 0.000 0.000 4.833", "C -0.839 1.454 6.249", "W 0.000 0.001 7.669", "C -0.839 1.454 9.090", "W 0.000 0.001 10.477", "Pd 1.678 0.001 12.570", "Pd 5.035 0.001 14.782", "Pd 8.391 0.000 16.940"]}}, "run_times": ["r²SCAN+rVV10 relaxation of a clean slab (7 atoms): 46 s on 16 vCPUs (AMD EPYC).", "r²SCAN+rVV10 relaxation of whole layers, with the search for lower states, in the DFT code, 19 runs (8 to 10 atoms): 117 to 687 s each on 8 vCPUs (AMD EPYC, Intel Xeon).", "r²SCAN+rVV10 relaxation of whole layers from a shifted start, with no symmetry, in the DFT code, 3 runs (8 to 10 atoms): 47 to 97 s each on 8 vCPUs (AMD EPYC).", "PBEsol relaxation of a clean slab (7 atoms): 4 s on 16 vCPUs (AMD EPYC).", "PBEsol relaxation of whole layers, with the search for lower states, in the DFT code, 3 runs (8 to 10 atoms): 83 to 126 s each on 8 vCPUs (AMD EPYC).", "PBEsol relaxation of whole layers from a shifted start, with no symmetry, in the DFT code, 3 runs (8 to 10 atoms): 28 to 41 s each on 8 vCPUs (AMD EPYC, Intel Xeon).", "rev-vdW-DF2 relaxation of a clean slab (7 atoms): 7 s on 16 vCPUs (AMD EPYC).", "rev-vdW-DF2 relaxation of whole layers, with the search for lower states, in the DFT code, 3 runs (8 to 10 atoms): 81 to 98 s each on 8 vCPUs (AMD EPYC).", "rev-vdW-DF2 relaxation of whole layers from a shifted start, with no symmetry, in the DFT code, 3 runs (8 to 10 atoms): 27 to 43 s each on 8 vCPUs (AMD EPYC).", "RPBE relaxation of a clean slab (7 atoms): 4 s on 16 vCPUs (AMD EPYC).", "RPBE relaxation of whole layers, with the search for lower states, in the DFT code, 3 runs (8 to 10 atoms): 83 to 132 s each on 8 vCPUs (AMD EPYC).", "RPBE relaxation of whole layers from a shifted start, with no symmetry, in the DFT code, 3 runs (8 to 10 atoms): 27 to 37 s each on 8 vCPUs (AMD EPYC).", "r²SCAN+rVV10 single point of a clean slab, with the search for lower states, in the DFT code (7 atoms): 42 s on 16 vCPUs (AMD EPYC).", "r²SCAN+rVV10 states of a free atom in the DFT code (1 atoms): 108 s on 8 vCPUs (AMD EPYC).", "r²SCAN+rVV10 relaxation of a bulk metal in the DFT code (1 atoms): 9 s on 8 vCPUs (AMD EPYC).", "PBEsol single point of a clean slab, with the search for lower states, in the DFT code (7 atoms): 22 s on 16 vCPUs (AMD EPYC).", "PBEsol states of a free atom in the DFT code (1 atoms): 14 s on 8 vCPUs (AMD EPYC).", "PBEsol relaxation of a bulk metal in the DFT code (1 atoms): 7 s on 8 vCPUs (AMD EPYC).", "rev-vdW-DF2 single point of a clean slab, with the search for lower states, in the DFT code (7 atoms): 25 s on 16 vCPUs (AMD EPYC).", "rev-vdW-DF2 states of a free atom in the DFT code (1 atoms): 28 s on 8 vCPUs (AMD EPYC).", "rev-vdW-DF2 relaxation of a bulk metal in the DFT code (1 atoms): 9 s on 8 vCPUs (AMD EPYC).", "RPBE single point of a clean slab, with the search for lower states, in the DFT code (7 atoms): 21 s on 16 vCPUs (AMD EPYC).", "RPBE states of a free atom in the DFT code (1 atoms): 18 s on 8 vCPUs (AMD EPYC).", "RPBE relaxation of a bulk metal in the DFT code (1 atoms): 12 s on 8 vCPUs (AMD EPYC)."]}